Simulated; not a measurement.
{"formula": "Sr3Lu4O9", "space_group": "R3", "property": "surface energy and band edges", "of": {"face": "(0 2 -2 7)", "terminations": ["O, with O at 0.23 Å and Sr2Lu3O3 at 0.48 Å beneath it as cut", "O, with O at 0.45 Å and SrLuO2 at 0.57 Å beneath it as cut"]}, "method": {"name": "r²SCAN on a slab", "program": "dft"}, "notes": ["The cut breaks 10.1 Sr–O (2.49 to 2.89 Å) and 8.4 Lu–O (2.16 to 2.40 Å) bonds per nm², for the two new faces together.", "The slab's two sides differ, so its energy and stress are their means, and any pair of numbers is in the order of the terminations.", "The slab is bare and stoichiometric. A learned potential (PET-OMat) chose its cut.", "The remaining notes are on the crystal's structure and ground state.", "The gap in r²SCAN is typically 20 to 30% too narrow, by our tests."], "caution": "Some of these results are doubtful; see the notes after them.", "values": {"mean_surface_energy_J_per_m2": null, "ionisation_energy_eV": null, "electron_affinity_eV": null}, "structure": {"cell": {"a": 5.862, "c": 24.71}, "sites": [["Sr", "3a", 0, 0, 0], ["Sr", "3a", 0, 0, 0.1704], ["Sr", "3a", 0, 0, 0.568], ["Lu", "3a", 0, 0, 0.3047], ["Lu", "3a", 0, 0, 0.4296], ["Lu", "3a", 0, 0, 0.743], ["Lu", "3a", 0, 0, 0.8685], ["O", "9b", 0.0218, 0.6133, 0.0351], ["O", "9b", 0.0821, 0.3449, 0.4775], ["O", "9b", 0.0875, 0.7491, 0.9188]], "relaxed_in": "r²SCAN", "starting_structure": "a guess, made by putting other elements into another crystal's structure, and relaxing or resizing it with learned potentials", "slab": {"atoms": 128, "thickness_A": 16.5, "surface_cell": {"a": 5.86, "b": 20.5, "gamma": 81.8}}}, "ground_state": {"method": "r²SCAN", "program": "dft", "energy_above_hull_meV_per_atom": 53, "magnetic_order": "none"}, "notes_on_the_results": {"notes": ["As cut, the slab has an electric field inside, from a polar cut or from charge that passes between its sides, and it wasn't relaxed. Another termination of this face needn't have one. Such a field tilts a slab's levels, and makes its energy depend on its thickness. So its figures are unreliable, and none is given as a value."], "on_the_method": {"known_error": "None applies, since it gives no value."}}, "run_times": {"this_property": ["The learned potential PET-OMat, first guess at the structure, which DFT may not use (16 atoms): 7 s on 4 vCPUs (AMD EPYC).", "The learned potential PET-OMat, screening and relaxations of candidate slabs, 6 runs (at most 128 atoms): from 1.8 min (1 face) to 12 min (15 faces) on 16 vCPUs (AMD EPYC), summing to 28 min.", "r²SCAN single point, 26 runs: from 22 s (48 atoms, 16 k-points, cell with vacuum) to 15 min (128 atoms, 30 k-points, cell with vacuum) on 16 vCPUs, summing to 1.7 h.", "r²SCAN single point, 7 runs (16 atoms): from 25 s (48 k-points) to 68 s (135 k-points) on 4 vCPUs (AMD EPYC), summing to 4.2 min.", "r²SCAN relaxation in a fixed cell, 3 runs (cell with vacuum): from 41 s (48 atoms, 6 k-points, 7 steps) to 4.9 min (80 atoms, 28 k-points, 4 steps) on 16 vCPUs (AMD EPYC), summing to 10 min.", "r²SCAN single point with band energies (80 atoms, 60 k-points, bands at 22 k-points, cell with vacuum): 9.8 min on 16 vCPUs (AMD EPYC).", "r²SCAN single point with band energies, 2 runs (16 atoms, bands at 1 k-point): 10 s (25 k-points) and 11 s (32 k-points) on 4 vCPUs (AMD EPYC).", "HSE06 single point, 2 runs: 17 s (16 atoms, 25 k-points) and 3.2 min (48 atoms, 8 k-points, cell with vacuum) on 16 vCPUs (AMD EPYC).", "Together these used 41 vCPU-hours.", "These runs were for 10 cuts of its faces together."]}}